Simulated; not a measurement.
{"formula": "LiRa2IO6", "space_group": "Fm-3m", "property": "band gap", "method": {"name": "HSE06, without phonons or spin–orbit coupling, but for the values that name the coupling", "program": "dft", "known_error": "In our tests on 150 semiconductors to which it gave 1 to 4 eV, HSE06 missed the measured gap by 0.3 eV on average, and was up to about 1 eV too narrow in ionic ones."}, "notes": ["The change that spin–orbit coupling makes to the gap is from HSE06 made self-consistent with it.", "The remaining notes are on the crystal's structure and ground state.", "Nearly all the compounds of Ra from which the hull is built are copies of like elements' compounds, so a missing competing phase is likelier than usual."], "values": {"band_gap_eV": 4.0, "gap_type": "direct", "valence_top_at": "Γ", "conduction_bottom_at": "Γ", "least_direct_gap_eV": 4.0, "band_gap_with_spin_orbit_eV": 4.0, "least_direct_gap_with_spin_orbit_eV": 4.0}, "structure": {"cell": {"a": 8.38}, "sites": [["Li", "4a", 0, 0, 0], ["Ra", "8c", 0.25, 0.25, 0.25], ["I", "4b", 0.5, 0.5, 0.5], ["O", "24e", 0.2737, 0, 0]], "relaxed_in": "r²SCAN", "starting_structure": "a guess, made by putting other elements into another crystal's structure, with its cell estimated from like compounds, by learned potentials and a fit to DFT's volumes"}, "ground_state": {"method": "r²SCAN", "program": "dft", "energy_above_hull_meV_per_atom": 0, "band_gap_eV": 2.88, "band_gap_with_spin_orbit_eV": 2.89, "magnetic_order": "none"}, "run_times": {"this_property": ["HSE06 single point, 2 runs (10 atoms): 7 s (3×3×3 k-mesh) and 10 s (4×4×4 k-mesh) on 16 vCPUs (AMD EPYC).", "HSE06+SOC single point (10 atoms, 3×3×3 k-mesh): 76 s on 16 vCPUs (AMD EPYC).", "Together these used 25 vCPU-minutes."]}}